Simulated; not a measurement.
{"formula": "MgNbNi6", "space_group": "P4/mmm", "property": "Bader charges", "method": {"name": "r²SCAN, with Bader's analysis of the density", "program": "our DFT code", "known_error": "In our tests on over 100 crystals, our DFT code's and VASP's mean charges of an element differed by 0.01 e in the median, and by about 0.3 e at most, in perchlorates, where our DFT code's match a calculation with all the electrons."}, "notes": ["Sites are numbered by element in the order of the structure's list, and are given only where an element's atoms differ by 0.05 e or more.", "A Bader charge is not an oxidation state: in a salt it's usually smaller, and in an alloy it also counts how the atoms share the space.", "Our own script averages the atoms' charges, and gives any maximum of the density on a bond between two like atoms of a non-metal or metalloid to those atoms.", "Electrons between the atoms, as in an electride, count as an atom's unless the density has a maximum there."], "caution": "The crystal's structure or ground state is in some doubt; see the notes after the results.", "values": {"mean_charges_e": {"Mg": 1.59, "Nb": 1.28, "Ni": -0.48}, "charges_of_unlike_sites_e": {"Ni1": -0.54, "Ni2": -0.4, "Ni3": -0.48}, "mean_basin_volumes_Å3": {"Mg": 4.8, "Nb": 12.0, "Ni": 13.0}}, "structure": {"cell": {"a": 3.636, "c": 7.159}, "sites": [["Mg", "1a", 0, 0, 0], ["Nb", "1b", 0, 0, 0.5], ["Ni", "1c", 0.5, 0.5, 0], ["Ni", "1d", 0.5, 0.5, 0.5], ["Ni", "4i", 0, 0.5, 0.2518]], "relaxed_in": "r²SCAN", "starting_structure": "a guess, made by putting other elements into a known structure and scaling its cell"}, "ground_state": {"method": "r²SCAN", "program": "our DFT code", "energy_above_hull_meV_per_atom": 6, "magnetic_order": "ferromagnetic"}, "notes_on_the_results": {"notes": ["The remaining notes are on the crystal's structure and ground state.", "DFT often gives a metal weak moments that the real one lacks, so this one's may not be real."]}, "run_times": {"this_property": ["Our DFT code, r²SCAN single point with Bader charges (8 atoms, 968 k-points, spin-polarised): 63 s on 4 vCPUs (AMD EPYC)."]}}